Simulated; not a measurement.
{"series": "Core-level shifts of the host's atoms around native defects in bulk 2H-WSe₂", "what_changes": "the defect, its site and its charge", "about": "These values are gathered from the members' own records, and the series may have further members that aren't given here. A pair of members is compared in the methods that have both. The methods disagree on it if two put it in opposite orders, each by more than any stated margin, and it's otherwise too close to tell if one is within that margin. Signs are counted likewise. A percentage is null where the mean size is within the margin. Agreement between methods doesn't show that they're right.", "quantities": [{"quantity": "the W 4f shift of the defect's own W, or else of the one whose bonds it changes most, or if our count of bonds finds none, of the one within 5.5 Å that has the largest initial-state shift, against its own site in the perfect crystal (or, if it's on none, the mean of the sites), in eV", "methods_and_checks": ["Each is a ΔSCF shift in VASP, with a whole core hole, on r²SCAN's structure in a cell of 120 sites, and is positive for a higher binding energy. A small v is a vacancy. This method missed its lab check: r²SCAN's shifts of hosts' atoms were a mean 56% off those measured for the same bonds at surfaces, at interfaces and in films, mostly too large at charged defects and too small at neutral ones, and its shifts of guests were 89% off. That of Si–H in silicon had the wrong sign, and no metal's line was checked."], "members": [{"member": "v_Se(0)", "note": "The W is on or near a site of its own, 2.5 Å from the nearest part of the defect, and has 5 Se at 2.49 to 2.53 Å.", "r²SCAN": 0.0, "HSE06": 0.02, "PBEsol": -0.01}, {"member": "v_Se–v_Se(0)", "note": "The W is on or near a site of its own, 2.3 Å from the nearest part of the defect, and has 4 Se at 2.53 to 2.54 Å and 2 W at 2.80 Å.", "r²SCAN": -0.01, "HSE06": 0.01, "PBEsol": -0.03}, {"member": "v_Se–v_W(0)", "note": "The W is on or near a site of its own, 2.4 Å from the nearest part of the defect, and has 5 Se at 2.41 to 2.59 Å and 1 W at 2.90 Å.", "r²SCAN": 0.03, "HSE06": 0.06, "PBEsol": 0.0}, {"member": "v_W(0)", "note": "The W is on or near a site of its own, 3.3 Å from the nearest part of the defect, and has 6 Se at 2.44 to 2.56 Å. It was chosen for its initial-state shift. In the search for starts, another spin was too close to this closed shell to tell which is lower. With the hole the lowest empty level lies only 0.14 eV in r²SCAN and 0.13 eV in PBEsol above the highest filled one, at this k-point. So some charge may have fallen towards that hole, or another final state may lie close by, and this shift is less sure.", "r²SCAN": 0.16, "HSE06": 0.22, "PBEsol": 0.1}, {"member": "v_W–v_W(0)", "note": "The W is on or near a site of its own, 3.2 Å from the nearest part of the defect, and has 6 Se at 2.47 to 2.55 Å. It was chosen for its initial-state shift.", "r²SCAN": 0.13, "HSE06": 0.18, "PBEsol": 0.09}], "agreement": {"margin": 0.1, "all methods": {"on_each_member's_sign": {"agree": 0, "disagree": 0, "too_close_to_tell": 5}, "on_each_pair's_order": {"agree": 3, "disagree": 0, "too_close_to_tell": 7}}, "HSE06 against r²SCAN": {"on_each_member's_sign": {"agree": 2, "disagree": 0, "too_close_to_tell": 3}, "on_each_pair's_order": {"agree": 5, "disagree": 0, "too_close_to_tell": 5}, "mean_difference": 0.036, "mean_absolute_difference_as_percent_of_the_mean_size": null, "mean_absolute_difference_in_changes_between_members_as_percent_of_their_mean_size": null}, "PBEsol against r²SCAN": {"on_each_member's_sign": {"agree": 0, "disagree": 0, "too_close_to_tell": 5}, "on_each_pair's_order": {"agree": 3, "disagree": 0, "too_close_to_tell": 7}, "mean_difference": -0.032, "mean_absolute_difference_as_percent_of_the_mean_size": null, "mean_absolute_difference_in_changes_between_members_as_percent_of_their_mean_size": null}}}, {"quantity": "the Se 3d shift of any Se that is bonded to H, or else of the defect's own Se, or else of the one whose bonds it changes most, or if our count of bonds finds none, of the one within 5.5 Å that has the largest initial-state shift, against its own site in the perfect crystal (or, if it's on none, the mean of the sites), in eV", "methods_and_checks": ["Each is a ΔSCF shift in VASP, with a whole core hole, on r²SCAN's structure in a cell of 120 sites, and is positive for a higher binding energy. A small v is a vacancy. This method missed its lab check: r²SCAN's shifts of hosts' atoms were a mean 56% off those measured for the same bonds at surfaces, at interfaces and in films, mostly too large at charged defects and too small at neutral ones, and its shifts of guests were 89% off. That of Si–H in silicon had the wrong sign, and no metal's line was checked."], "members": [{"member": "v_Se(0)", "note": "The Se is on or near a site of its own, 3.5 Å from the nearest part of the defect, and has 3 W at 2.49 Å. It was chosen for its initial-state shift.", "r²SCAN": -0.09, "HSE06": -0.09, "PBEsol": -0.08}, {"member": "v_Se–v_Se(0)", "note": "The Se is on or near a site of its own, 3.2 Å from the nearest part of the defect, and has 3 W at 2.51 to 2.56 Å. It was chosen for its initial-state shift.", "r²SCAN": 0.08, "HSE06": 0.08, "PBEsol": 0.07}, {"member": "v_Se–v_W(0)", "note": "The Se is on or near a site of its own, 2.6 Å from the nearest part of the defect, and has 2 W at 2.49 to 2.50 Å and 1 Se at 3.14 Å.", "r²SCAN": -0.96, "HSE06": -0.97, "PBEsol": -0.9}, {"member": "v_W(0)", "note": "The Se is on or near a site of its own, 2.5 Å from the nearest part of the defect, and has 2 W at 2.45 to 2.55 Å. In the search for starts, another spin was too close to this closed shell to tell which is lower.", "r²SCAN": -0.96, "HSE06": -0.97, "PBEsol": -0.91}, {"member": "v_W–v_W(0)", "note": "The Se is bonded to the defect's own Se, and has 2 Se at 2.49 to 2.59 Å and 1 W at 2.51 Å. Another Se shifts the other way, by -1.05 eV in r²SCAN.", "r²SCAN": 0.21, "HSE06": 0.27, "PBEsol": 0.15}], "agreement": {"margin": 0.1, "all methods": {"on_each_member's_sign": {"agree": 3, "disagree": 0, "too_close_to_tell": 2}, "on_each_pair's_order": {"agree": 8, "disagree": 0, "too_close_to_tell": 2}}, "HSE06 against r²SCAN": {"on_each_member's_sign": {"agree": 3, "disagree": 0, "too_close_to_tell": 2}, "on_each_pair's_order": {"agree": 9, "disagree": 0, "too_close_to_tell": 1}, "mean_difference": 0.008, "mean_absolute_difference_as_percent_of_the_mean_size": 3.5, "mean_absolute_difference_in_changes_between_members_as_percent_of_their_mean_size": 4.4}, "PBEsol against r²SCAN": {"on_each_member's_sign": {"agree": 3, "disagree": 0, "too_close_to_tell": 2}, "on_each_pair's_order": {"agree": 8, "disagree": 0, "too_close_to_tell": 2}, "mean_difference": 0.01, "mean_absolute_difference_as_percent_of_the_mean_size": 8.3, "mean_absolute_difference_in_changes_between_members_as_percent_of_their_mean_size": 8.9}}}]}